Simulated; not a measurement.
{"material": "P4₁32 Nb₃Al₂C(110) on P2₁/m ZrS₃(001)", "family": "metals on semiconductors and insulators", "design": {"substrate": "ZrS3", "film": "Nb3Al2C", "fit": 1}, "method": "One abrupt interface between two stoichiometric slabs in vacuum, at 0 K, with the film strained to the substrate. Each crystal was relaxed beforehand in r²SCAN+rVV10 in VASP. The learned potential PET-MAD ranked its faces and endings, and with D3 chose the arrangement, and but for a ferromagnet set the film's thinning and inner displacements and each slab's far face, which DFT holds as they are. r²SCAN+rVV10 in our DFT code (PAW, 480 eV, dipole correction) relaxed up to 6 Å on each side of the interface, and the same atoms of each slab alone, for up to three pairs of endings. The values are those of the pair with the highest work of separation less what its two cuts cost in the potential. Band edges are those of the unstrained bulk crystals in HSE06, plus any spin–orbit shift from r²SCAN in VASP, lined up by the atoms' potentials in each slab's middle, and followed to the interface along any field there.", "check_against_measurements": {"summary": "The barriers were compared with published measurements on 249 pairs, whatever face was measured and with a pair's two barriers related by its measured gap, and were 0.45 eV off for electrons and 0.53 for holes (root mean square), with the largest misses on wide gaps. Their differences between two substrates under one metal beat predicting none, though for electrons only narrowly without the gaps of over 5 eV, but those between two metals on one substrate didn't: they were 0.44 eV off against 0.38, though 70% of those measured at 0.2 eV or more had the right sign. The works were compared with those of 62 pairs, mostly from liquid drops on ceramics or glass and then raised by 28% (the median by which the solid metals' calculated surface energies exceed their liquids' measured surface tensions), and were 0.76 J/m² too high on average, most of all on nitrides, SiC and diamond, and their differences were worse than predicting none (1.04 against 0.54 J/m²). The dipole is unchecked. Where two metals' barriers were calculated to differ by 0.65 eV or more, the measured difference was typically a third of that, so a ranking of metals is the calculation's, and may not hold in real contacts. The 25 electron barriers that were calculated at 0.6 eV or less, with 1.5 eV or more for holes, were 0.5 eV too low on average. About a fifth of the library was added after this comparison: most of its magnets, ordered alloys and semimetals, every crystal of over 24 atoms, and those with Pr, Nd or a noble gas. Eleven electron barriers with those metals, seven of them Cr's, were then 0.77 eV off, or 0.43 without Cr on BN, which was 2.2 eV too low. Three more were stopped unfinished.", "properties": {"electron barrier": {"bar": "missed, with an error in a change of substrate of 0.63 eV, against a bar of 0.40 and 1.31 for predicting no change", "least_change_taken_as_resolved": "0.65 eV"}, "hole barrier": {"bar": "missed, with an error in a change of substrate of 0.80 eV, against a bar of 0.40 and 1.71 for predicting no change", "least_change_taken_as_resolved": "0.8 eV"}}, "failed": {"a barrier's change between two metals on one substrate": "an error of 0.44 eV, against a bar of 0.40 and 0.38 for predicting no change", "work of separation": "an error in a change of 1.04 J/m², against a bar of 0.45 and 0.54 for predicting no change"}}, "warnings": ["Nothing tests whether the two crystals would react, or whether this interface could be grown. Other faces, endings or oxygen contents can give very different values."], "caution": "Some of these results are doubtful; see the notes after them.", "substrate": {"formula": "ZrS3", "space_group": "P2_1/m", "lattice_lengths_A": [5.143, 3.637, 9.022], "face": "(001)", "cells_in_the_ending": 1, "outer_planes_before_relaxing": "S₂, Zr at 1.6 Å, S at 2.5 Å", "hse06_gap_eV": 1.97, "spin_orbit_coupling_included": true, "bare_ionisation_energy_eV": 6.61, "bare_electron_affinity_eV": 4.64}, "film": {"formula": "Nb3Al2C", "space_group": "P4_132", "lattice_lengths_A": [7.081, 7.081, 7.081], "face": "(110)", "cells_in_the_ending": 1, "outer_planes_before_relaxing": "Al₂C, Nb₂ at 0.4 Å, Nb at 0.8 Å, Nb₂C₂ at 1.3 Å", "bare_work_function_eV": 4.33}, "fit": "1 cell of Nb₃Al₂C(110) on 4 of ZrS₃(001), with [001] along [010], in 74.8 Å² and 168 atoms; the film is strained by +2.7% and +2.7% in the plane and −1.3% along its normal", "values": {"electron_barrier_eV": 0.1, "hole_barrier_eV": 1.86, "work_of_separation_J_per_m2": 2.31, "shortest_distance_across_A": 2.25, "interface_dipole_eV": -0.42}, "standard_errors": {"electron_barrier_eV": 0.2, "hole_barrier_eV": 0.2}, "definitions": {"electron_barrier_eV": "The substrate's conduction edge less the Fermi level.", "hole_barrier_eV": "The Fermi level less the substrate's valence edge.", "work_of_separation_J_per_m2": "The energy to part the interface into two relaxed slabs, with the film still strained.", "shortest_distance_across_A": "The shortest distance between an atom of the substrate and one of the film.", "interface_dipole_eV": "How far joining raises the film's levels against the substrate's, from where a common vacuum level puts them.", "standard_errors": "Rough allowances for tied endings, a field in a slab or charge in r²SCAN's bands. They aren't statistical, and leave out the method's own error."}, "search": ["the learned potential PET-MAD, with D3's dispersion, relaxed 30 placings of 3 pairs of endings, and has a work of separation of 2.69 J/m² for this one", "ZrS₃ ends, before relaxing and in one cell of its face, in S₂, Zr at 1.6 Å, S at 2.5 Å", "Nb₃Al₂C ends, before relaxing and in one cell of its face, in Al₂C, Nb₂ at 0.4 Å, Nb at 0.8 Å, Nb₂C₂ at 1.3 Å"], "other_endings": ["in the same DFT with Nb₃Al₂C ending in Nb₂Al₂, Nb₂Al₂ at 1.0 Å, Al₂C at 1.8 Å, Nb₂ at 2.2 Å, which ranks 0.19 J/m² behind: electron barrier 0.14 eV, hole barrier 1.83 eV, dipole −0.77 eV and work of separation 2.11 J/m²", "in the same DFT with Nb₃Al₂C ending in Nb₂Al₂, Al₂C at 0.8 Å, Nb₂ at 1.3 Å, Nb at 1.7 Å, which ranks 0.50 J/m² behind: electron barrier 0.11 eV, hole barrier 1.86 eV, dipole −0.62 eV and work of separation 1.63 J/m²"], "bonding": "shortest distance across 2.25 Å (Al–S, the film's atom first); contacts within 1.17 times their covalent radii and 0.7 Å of both atoms' shortest: Al–S 5.3 per nm² at 2.25–2.39 Å, Nb–S 18.7 per nm² at 2.43–2.65 Å", "structure": {"cell_A": [[7.273, 0.0, 0.0], [0.0, 10.286, 0.0], [0.0, 0.0, 53.76]], "symbols": "S S Zr S S Zr S S S S Zr S S Zr S S S S Zr S S Zr S S S S Zr S S Zr S S S S Zr S S Zr S S S S Zr S S Zr S S S S Zr S S Zr S S S S Zr S S Zr S S S S Zr S S Zr S S S S Zr S S Zr S S S S Zr S S Zr S S S S Zr S S Zr S S Al Al Nb Nb Nb Nb Al Al Al Al C Nb Nb Nb Nb Nb C C Nb Nb Nb Al Al C Al Al Nb Nb Nb Nb Al Al Al Al C Nb Nb Nb Nb Nb C C Nb Nb Nb Al Al C Al Al Nb Nb Nb Nb Al Al Al Al C Nb Nb Nb Nb Nb C C Nb Nb Nb Al Al C", "substrate_atoms": 96, "positions_from_the_learned_potential_A": [[0.91, 5.06, 7.25], [0.9, 1.98, 7.26], [2.73, 0.95, 8.83], [2.73, 3.52, 9.74], [0.91, 0.94, 10.69], [0.91, 3.52, 11.6], [2.73, 2.47, 13.16], [2.73, 4.54, 13.18], [0.91, 1.09, 16.2], [0.91, 3.15, 16.22], [2.73, 2.11, 17.78], [2.73, 4.68, 18.68], [0.91, 2.11, 19.65], [0.91, 4.68, 20.55], [2.73, 3.64, 22.11], [2.73, 0.56, 22.13], [0.91, 2.25, 25.15], [0.91, 4.31, 25.17], [2.73, 3.27, 26.73], [2.78, 0.72, 27.64], [0.94, 3.28, 28.68], [1.08, 0.75, 29.59], [3.72, 4.65, 32.15], [1.75, 1.91, 32.17], [0.91, 10.2, 7.25], [0.9, 7.12, 7.26], [2.73, 6.09, 8.83], [2.73, 8.66, 9.74], [0.91, 6.08, 10.69], [0.91, 8.66, 11.6], [2.73, 7.62, 13.16], [2.73, 9.68, 13.18], [0.91, 6.23, 16.2], [0.91, 8.29, 16.22], [2.73, 7.25, 17.78], [2.73, 9.82, 18.68], [0.91, 7.25, 19.65], [0.91, 9.82, 20.55], [2.73, 8.78, 22.11], [2.73, 5.7, 22.13], [0.91, 7.39, 25.15], [0.91, 9.46, 25.17], [2.73, 8.42, 26.73], [2.68, 5.83, 27.65], [0.88, 8.45, 28.55], [0.79, 5.9, 29.41], [2.93, 9.8, 30.79], [2.53, 7.04, 30.8], [4.55, 5.06, 7.25], [4.54, 1.98, 7.26], [6.36, 0.95, 8.83], [6.36, 3.52, 9.74], [4.54, 0.94, 10.69], [4.55, 3.52, 11.6], [6.36, 2.47, 13.16], [6.36, 4.54, 13.18], [4.55, 1.09, 16.2], [4.55, 3.15, 16.22], [6.36, 2.11, 17.78], [6.36, 4.68, 18.68], [4.55, 2.11, 19.65], [4.55, 4.68, 20.55], [6.36, 3.64, 22.11], [6.36, 0.56, 22.13], [4.55, 2.25, 25.15], [4.55, 4.31, 25.17], [6.36, 3.27, 26.73], [6.52, 0.72, 27.67], [4.52, 3.27, 28.69], [4.68, 0.65, 29.4], [0.27, 4.52, 31.49], [5.2, 2.02, 31.48], [4.55, 10.2, 7.25], [4.54, 7.12, 7.26], [6.36, 6.09, 8.83], [6.36, 8.66, 9.74], [4.54, 6.08, 10.69], [4.55, 8.66, 11.6], [6.36, 7.62, 13.16], [6.36, 9.68, 13.18], [4.55, 6.23, 16.2], [4.55, 8.29, 16.22], [6.36, 7.25, 17.78], [6.36, 9.82, 18.68], [4.55, 7.25, 19.65], [4.55, 9.82, 20.55], [6.36, 8.78, 22.11], [6.36, 5.7, 22.13], [4.55, 7.39, 25.15], [4.55, 9.46, 25.17], [6.36, 8.42, 26.73], [6.22, 5.83, 27.68], [4.58, 8.37, 28.55], [4.38, 5.79, 29.59], [6.68, 9.83, 31.02], [6.05, 6.99, 31.03], [3.06, 9.7, 46.51], [2.41, 7.14, 46.51], [4.03, 2.5, 46.27], [1.42, 4.03, 46.27], [0.35, 9.38, 45.56], [5.12, 7.44, 45.57], [6.81, 2.0, 45.6], [5.92, 4.54, 45.59], [4.99, 0.11, 44.89], [0.47, 6.43, 44.89], [2.73, 3.27, 44.86], [2.12, 1.08, 44.46], [3.34, 5.46, 44.46], [2.73, 8.41, 43.98], [4.51, 2.81, 43.63], [0.95, 3.73, 43.63], [0.9, 9.68, 43.58], [4.56, 7.15, 43.58], [6.37, 8.41, 43.17], [5.77, 5.4, 42.77], [6.96, 1.14, 42.77], [1.31, 6.39, 42.37], [4.15, 0.16, 42.37], [6.37, 3.27, 42.42], [3.14, 4.56, 41.67], [2.33, 1.98, 41.67], [3.97, 7.55, 41.52], [1.49, 9.28, 41.52], [0.33, 4.13, 40.76], [5.14, 2.41, 40.76], [6.76, 7.13, 40.61], [5.97, 9.7, 40.61], [4.96, 5.29, 39.92], [0.51, 1.25, 39.92], [2.73, 8.41, 39.89], [2.13, 6.27, 39.5], [3.33, 0.27, 39.5], [2.73, 3.27, 39.1], [4.55, 7.96, 38.67], [0.91, 8.86, 38.67], [0.91, 4.56, 38.67], [4.55, 1.99, 38.67], [6.37, 3.27, 38.25], [5.77, 0.27, 37.85], [6.96, 6.27, 37.85], [1.33, 1.23, 37.44], [4.13, 5.31, 37.44], [6.36, 8.41, 37.47], [3.12, 9.68, 36.73], [2.34, 7.15, 36.73], [3.91, 2.37, 36.63], [1.55, 4.18, 36.63], [0.32, 9.27, 35.82], [5.14, 7.55, 35.82], [6.74, 2.0, 35.71], [5.99, 4.55, 35.71], [4.94, 0.1, 35.01], [0.52, 6.44, 35.0], [2.73, 3.27, 35.0], [2.13, 1.04, 34.57], [3.32, 5.5, 34.57], [2.74, 8.41, 34.12], [4.4, 2.85, 33.66], [1.03, 3.69, 33.68], [0.91, 9.65, 33.74], [4.55, 7.17, 33.74], [6.36, 8.41, 33.17], [5.84, 5.52, 33.08], [6.9, 1.02, 33.08], [1.43, 6.29, 32.62], [4.05, 0.24, 32.62], [6.35, 3.27, 33.96]], "relaxed_positions_A": [[0.91, 5.06, 7.25], [0.9, 1.98, 7.26], [2.73, 0.95, 8.83], [2.73, 3.52, 9.74], [0.91, 0.94, 10.69], [0.91, 3.52, 11.6], [2.73, 2.47, 13.16], [2.73, 4.54, 13.18], [0.91, 1.09, 16.2], [0.91, 3.15, 16.22], [2.73, 2.11, 17.78], [2.73, 4.68, 18.68], [0.91, 2.11, 19.65], [0.91, 4.68, 20.55], [2.73, 3.64, 22.11], [2.73, 0.56, 22.13], [0.91, 2.25, 25.15], [0.91, 4.31, 25.17], [2.73, 3.27, 26.73], [2.77, 0.72, 27.64], [0.93, 3.29, 28.67], [1.12, 0.77, 29.67], [3.71, 4.62, 32.13], [1.75, 1.93, 32.13], [0.91, 10.2, 7.25], [0.9, 7.12, 7.26], [2.73, 6.09, 8.83], [2.73, 8.66, 9.74], [0.91, 6.08, 10.69], [0.91, 8.66, 11.6], [2.73, 7.62, 13.16], [2.73, 9.68, 13.18], [0.91, 6.23, 16.2], [0.91, 8.29, 16.22], [2.73, 7.25, 17.78], [2.73, 9.82, 18.68], [0.91, 7.25, 19.65], [0.91, 9.82, 20.55], [2.73, 8.78, 22.11], [2.73, 5.7, 22.13], [0.91, 7.39, 25.15], [0.91, 9.46, 25.17], [2.73, 8.42, 26.73], [2.68, 5.83, 27.64], [0.89, 8.45, 28.53], [0.74, 5.9, 29.36], [2.98, 9.81, 30.77], [2.48, 7.03, 30.77], [4.55, 5.06, 7.25], [4.54, 1.98, 7.26], [6.36, 0.95, 8.83], [6.36, 3.52, 9.74], [4.54, 0.94, 10.69], [4.55, 3.52, 11.6], [6.36, 2.47, 13.16], [6.36, 4.54, 13.18], [4.55, 1.09, 16.2], [4.55, 3.15, 16.22], [6.36, 2.11, 17.78], [6.36, 4.68, 18.68], [4.55, 2.11, 19.65], [4.55, 4.68, 20.55], [6.36, 3.64, 22.11], [6.36, 0.56, 22.13], [4.55, 2.25, 25.15], [4.55, 4.31, 25.17], [6.36, 3.27, 26.73], [6.56, 0.73, 27.65], [4.52, 3.26, 28.67], [4.71, 0.65, 29.36], [0.28, 4.56, 31.5], [5.18, 1.98, 31.5], [4.55, 10.2, 7.25], [4.54, 7.12, 7.26], [6.36, 6.09, 8.83], [6.36, 8.66, 9.74], [4.54, 6.08, 10.69], [4.55, 8.66, 11.6], [6.36, 7.62, 13.16], [6.36, 9.68, 13.18], [4.55, 6.23, 16.2], [4.55, 8.29, 16.22], [6.36, 7.25, 17.78], [6.36, 9.82, 18.68], [4.55, 7.25, 19.65], [4.55, 9.82, 20.55], [6.36, 8.78, 22.11], [6.36, 5.7, 22.13], [4.55, 7.39, 25.15], [4.55, 9.46, 25.17], [6.36, 8.42, 26.73], [6.17, 5.82, 27.65], [4.57, 8.38, 28.53], [4.33, 5.78, 29.67], [6.7, 9.83, 30.97], [6.03, 7.0, 30.97], [3.06, 9.7, 46.53], [2.41, 7.14, 46.53], [4.03, 2.5, 46.29], [1.42, 4.03, 46.29], [0.35, 9.38, 45.58], [5.11, 7.44, 45.58], [6.81, 2.0, 45.62], [5.92, 4.54, 45.61], [4.99, 0.11, 44.91], [0.47, 6.43, 44.91], [2.73, 3.27, 44.87], [2.12, 1.09, 44.48], [3.34, 5.46, 44.48], [2.72, 8.41, 44.0], [4.51, 2.81, 43.65], [0.95, 3.73, 43.65], [0.9, 9.68, 43.6], [4.56, 7.15, 43.6], [6.37, 8.41, 43.19], [5.77, 5.4, 42.79], [6.96, 1.15, 42.78], [1.31, 6.39, 42.39], [4.15, 0.16, 42.39], [6.36, 3.27, 42.44], [3.13, 4.56, 41.69], [2.33, 1.98, 41.69], [3.97, 7.55, 41.54], [1.49, 9.28, 41.54], [0.33, 4.13, 40.78], [5.14, 2.41, 40.77], [6.76, 7.13, 40.63], [5.97, 9.7, 40.63], [4.95, 5.29, 39.94], [0.51, 1.25, 39.94], [2.73, 8.41, 39.91], [2.13, 6.27, 39.52], [3.33, 0.27, 39.51], [2.73, 3.27, 39.12], [4.55, 7.96, 38.69], [0.91, 8.86, 38.69], [0.91, 4.56, 38.69], [4.55, 1.99, 38.69], [6.37, 3.27, 38.27], [5.77, 0.27, 37.87], [6.96, 6.27, 37.87], [1.31, 1.23, 37.45], [4.15, 5.31, 37.45], [6.37, 8.42, 37.48], [3.11, 9.69, 36.75], [2.35, 7.14, 36.75], [3.91, 2.36, 36.65], [1.55, 4.18, 36.65], [0.31, 9.3, 35.82], [5.15, 7.53, 35.83], [6.76, 2.0, 35.71], [5.98, 4.54, 35.71], [4.95, 0.12, 35.02], [0.51, 6.42, 35.03], [2.73, 3.27, 35.0], [2.13, 1.05, 34.57], [3.33, 5.49, 34.57], [2.73, 8.41, 34.16], [4.42, 2.87, 33.66], [1.03, 3.67, 33.67], [0.91, 9.64, 33.75], [4.55, 7.19, 33.75], [6.36, 8.41, 33.18], [5.81, 5.56, 33.06], [6.92, 0.99, 33.06], [1.37, 6.37, 32.62], [4.09, 0.17, 32.62], [6.36, 3.27, 34.02]], "largest_force_eV_per_A": 0.033}, "notes_on_the_results": {"known_limit": "The crystals have begun to react or mix, which the values include, where atoms have lost at least half of their shortest bonds to their own crystal and are bonded to the other: 4 S of ZrS₃ (from S to Nb) and 4 S of ZrS₃ (from S to Al). Against measurements of liquid metals on crystals with a gap, this method's works of separation did worse than predicting no change. They are those of ideal, clean faces, and can be many times the measured ones, above all on diamond, SiC and nitrides. Where a line on other endings gives only their values, their warnings weren't printed. Such an ending may have a field, charge in its bands, next to no gap or rearranged atoms, as about half of those in a test of junctions did.", "warnings": ["The Fermi level has reached r²SCAN's own conduction band, whose carriers hold it back, so the barriers are less sure. The edges are read just behind the relaxed atoms.", "The interface has rearranged, moving an atom of S in ZrS₃ by 1.5 Å and an atom of C in Nb₃Al₂C by 1.5 Å. The work includes that, and another search could end elsewhere."]}, "run_times": ["structure search with the learned potential PET-MAD and D3 (168 atoms): 428 s on 16 vCPUs (AMD EPYC).", "r²SCAN+rVV10 potentials and edges of a bulk crystal in our DFT code (8 atoms): 8 s on 16 vCPUs (AMD EPYC).", "HSE06 band edges of a bulk crystal in our DFT code (8 atoms): 9 s on 16 vCPUs (AMD EPYC).", "r²SCAN+rVV10 relaxation of a slab in our DFT code, 7 runs (72 to 168 atoms): 40 to 429 s each on 16 vCPUs (AMD EPYC, Intel Xeon).", "r²SCAN+rVV10 single point of a slab in our DFT code, 3 runs (168 atoms): 272 to 468 s each on 60 vCPUs (AMD EPYC).", "r²SCAN+rVV10 single point of a slab in our DFT code, 4 runs (72 to 96 atoms): 65 to 94 s each on 16 vCPUs (AMD EPYC)."]}